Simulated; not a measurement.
{"formula": "Na3Gd2(BO3)3", "space_group": "Amm2", "property": "band gap", "method": {"name": "HSE06, without phonons or spin–orbit coupling", "program": "dft", "known_error": "In our tests on crystals other than halides to which it gave 4 to 6 eV, HSE06 missed 14 measured band gaps by 0.4 eV on average, nearly always too narrow, and 28 edges of absorption by as much, either way."}, "notes": ["HSE06 with spin–orbit coupling isn't set up here for magnets.", "The remaining notes are on the crystal's structure and ground state.", "r²SCAN can choose the wrong magnetic order, or give one to a crystal that really has none."], "structure": {"cell": {"a": 5.076, "b": 11.06, "c": 6.892}, "sites": [["Na", "2a", 0, 0, 0], ["Na", "2a", 0, 0, 0.4402], ["Na", "2b", 0.5, 0, 0.689], ["Gd", "4e", 0.5, 0.2107, 0.3239], ["B", "2b", 0.5, 0, 0.1021], ["B", "4d", 0, 0.2213, 0.6473], ["O", "2b", 0.5, 0, 0.3035], ["O", "4d", 0, 0.1651, 0.2263], ["O", "4e", 0.5, 0.1077, 1.0055], ["O", "8f", 0.2365, 0.163, 0.6152]], "relaxed_in": "r²SCAN", "starting_structure": "a guess, made by putting other elements into another crystal's structure, and relaxing or resizing it with learned potentials"}, "values": {"band_gap_eV": 5.54, "gap_type": "direct", "valence_top_at": "Γ", "conduction_bottom_at": "Γ", "least_direct_gap_eV": 5.54, "band_gap_with_spin_orbit_eV": null}, "ground_state": {"method": "r²SCAN", "program": "dft", "energy_above_hull_meV_per_atom": 3, "band_gap_eV": 4.41, "magnetic_order": "antiferromagnetic"}, "run_times": {"this_property": ["HSE06 single point with band energies (17 atoms, 36 k-points, bands at 4 k-points, spin-polarised): 22 s on 16 vCPUs (AMD EPYC)."]}}